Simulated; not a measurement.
{"material": "amorphous Ge₃₉Sb₁₉S₃₅.₃Se₆.₇", "family": "chalcogenide glasses", "design": {"Ge": 39, "As": 0, "Sb": 19, "Si": 0, "Ga": 0, "chalcogens": {"S": 84, "Se": 16}}, "nominal_atomic_percent": {"Ge": 39, "Sb": 19, "S": 35.28, "Se": 6.72}, "method": "One small cell of this glass, which a learned potential quenched from the melt. r²SCAN-D3 in the DFT code relaxed the atoms without spin, in a cell whose volume the potential had set, and HSE06 was run on the result. A gap lies between a cell's highest filled and lowest empty levels at Γ. The gap without tail states leaves about four orbitals per hundred atoms out of each band. The formation energy is from the elements' crystals, with no correction. The quench is many orders of magnitude faster than any real melt's, and the glass has no hydrogen or pores, so a deposited film may be denser or lighter. This composition may crystallise or unmix when it is really melted. In tests r²SCAN-D3 lowered the potential's resting cells by 20 to 75 meV/atom, so the potential's structures are approximate.", "check_against_measurements": "None of these values has been checked against measurements.", "atoms_in_the_cell": {"Ge": 32, "S": 29, "Sb": 16, "Se": 6}, "shows_crystalline_order": false, "formation_energy_ev_per_atom": -0.08, "r2scan_gap_ev": 0.301, "r2scan_gap_without_tail_states_ev": 1.128, "hse06_gap_ev": 0.468, "hse06_gap_without_tail_states_ev": 1.429, "relaxation": {"converged": true, "steps": 18, "energy_change_ev": -2.49, "largest_force_left_ev_per_angstrom": 0.061}, "structure_from_the_learned_potential": {"cubic_cell_side_angstrom": 13.037, "positions_angstrom": {"Ge": [[4.271, 6.09, 0.69], [9.612, 0.129, 0.705], [12.586, 11.912, 4.491], [12.971, 11.897, 0.707], [2.694, 3.069, 2.37], [11.821, 3.641, 12.884], [5.852, 4.662, 7.63], [9.457, 3.602, 7.548], [6.844, 2.01, 2.631], [3.481, 4.17, 8.21], [3.804, 9.973, 12.623], [11.42, 7.212, 10.888], [5.253, 11.323, 1.078], [0.44, 4.289, 4.97], [9.418, 4.628, 9.923], [2.037, 8.798, 0.952], [4.688, 6.632, 10.407], [9.979, 5.609, 6.221], [2.961, 2.167, 9.661], [8.448, 3.269, 0.995], [1.807, 10.632, 4.228], [8.843, 11.34, 8.089], [11.394, 7.077, 3.658], [8.358, 1.753, 12.018], [7.181, 6.754, 2.317], [9.497, 8.99, 8.404], [2.99, 0.325, 12.611], [5.98, 9.597, 6.521], [7.599, 10.877, 1.679], [11.877, 2.374, 4.875], [2.72, 4.468, 5.873], [10.93, 11.434, 10.822]], "S": [[9.499, 8.395, 10.568], [4.568, 4.504, 2.182], [8.19, 12.93, 2.679], [10.586, 2.852, 1.655], [11.501, 11.962, 2.382], [5.318, 7.888, 1.487], [4.7, 8.815, 10.848], [0.949, 4.631, 2.815], [2.343, 2.316, 11.86], [2.099, 10.1, 6.423], [10.295, 2.775, 11.109], [11.504, 5.544, 9.433], [9.265, 12.677, 9.833], [7.819, 2.689, 4.639], [2.761, 5.898, 9.519], [4.799, 0.835, 9.653], [1.847, 12.814, 1.453], [1.553, 8.639, 3.185], [3.832, 2.89, 4.603], [9.851, 5.356, 3.954], [6.374, 6.464, 8.918], [0.561, 0.926, 4.523], [5.843, 10.335, 4.401], [2.639, 11.544, 11.353], [5.31, 5.157, 11.962], [8.49, 8.811, 2.479], [8.939, 11.105, 12.923], [11.543, 9.162, 7.484], [6.553, 11.301, 7.925]], "Sb": [[12.765, 10.777, 8.868], [11.306, 1.7, 7.436], [4.101, 0.704, 5.889], [12.52, 6.518, 6.062], [8.097, 7.721, 6.371], [0.657, 8.63, 10.581], [3.644, 8.333, 7.176], [7.084, 0.784, 6.01], [6.356, 5.633, 5.082], [9.834, 9.19, 4.554], [7.179, 2.456, 8.364], [9.956, 12.633, 6.01], [3.551, 12.121, 8.413], [8.303, 5.723, 12.906], [3.747, 6.75, 4.784], [4.159, 11.897, 3.583]], "Se": [[2.042, 6.564, 0.123], [5.305, 0.478, 0.14], [1.44, 0.656, 8.582], [12.922, 9.559, 13.032], [10.963, 6.173, 0.082], [12.156, 0.214, 11.993]]}}, "structure_relaxed_by_dft": {"cubic_cell_side_angstrom": 13.037, "positions_angstrom": {"Ge": [[4.322, 5.946, 0.885], [8.972, 0.187, 12.844], [12.855, 11.863, 4.75], [12.789, 11.798, 0.852], [2.82, 2.766, 2.847], [11.869, 3.809, 12.865], [5.905, 4.547, 7.694], [9.499, 3.557, 7.511], [6.672, 2.336, 2.344], [3.538, 4.19, 8.43], [4.077, 9.753, 12.598], [11.455, 7.249, 10.72], [4.991, 11.238, 1.393], [0.286, 4.246, 5.044], [9.833, 4.682, 9.759], [2.157, 8.757, 0.932], [4.87, 6.512, 10.472], [10.009, 5.665, 6.17], [3.037, 2.144, 9.766], [8.407, 3.532, 0.866], [1.993, 10.657, 4.26], [8.658, 11.389, 8.022], [11.354, 6.958, 3.449], [8.214, 2.33, 11.698], [7.451, 7.002, 2.187], [9.561, 9.103, 8.114], [2.851, 0.302, 12.617], [6.087, 9.672, 6.484], [7.49, 11.076, 1.429], [12.056, 2.162, 4.707], [2.474, 4.443, 6.237], [10.68, 11.061, 10.899]], "S": [[9.458, 8.236, 10.2], [4.754, 4.255, 2.27], [8.547, 12.971, 2.061], [10.543, 3.137, 1.527], [11.711, 11.474, 2.712], [5.277, 7.861, 1.52], [5.047, 8.682, 10.831], [1.326, 4.5, 3.052], [2.271, 2.329, 11.901], [2.072, 9.868, 6.37], [10.438, 2.871, 11.092], [11.936, 5.592, 9.37], [9.471, 12.67, 9.654], [7.623, 2.807, 4.403], [2.868, 5.915, 9.681], [4.702, 0.66, 9.78], [1.655, 12.827, 1.418], [1.926, 8.675, 3.143], [3.874, 2.917, 5.149], [9.838, 5.227, 3.991], [6.537, 6.287, 9.023], [0.912, 0.861, 4.639], [6.091, 10.845, 4.54], [2.36, 11.48, 11.387], [5.401, 5.098, 12.139], [8.66, 9.156, 2.062], [8.081, 11.208, 12.295], [11.692, 9.332, 7.438], [6.402, 11.185, 8.196]], "Sb": [[12.808, 10.821, 9.089], [11.024, 1.472, 7.083], [3.997, 0.693, 6.22], [12.505, 6.574, 5.951], [8.165, 7.811, 6.146], [0.669, 8.668, 10.74], [3.846, 8.403, 7.247], [6.939, 1.071, 5.99], [6.396, 5.538, 5.193], [9.853, 9.201, 4.298], [7.318, 2.421, 8.455], [9.405, 12.586, 5.731], [3.075, 11.954, 8.999], [8.297, 5.989, 12.704], [3.714, 6.552, 5.06], [4.147, 12.233, 3.799]], "Se": [[2.069, 6.426, 0.326], [5.075, 0.362, 0.259], [1.361, 0.835, 8.647], [12.904, 9.382, 0.142], [10.963, 6.359, 12.961], [11.597, 0.026, 12.278]]}}, "run_times": ["a learned potential's quench at 0.5 K/ps in LAMMPS, 4 melts to a run, 4 runs (400 atoms): 7,958 to 8,165 s each on 4 vCPUs (AMD EPYC).", "a learned potential's quench of 6 small cells in LAMMPS (82 atoms): 284 s on 4 vCPUs (AMD EPYC).", "r²SCAN-D3 relaxation, 6 runs (78 to 83 atoms): 73 to 375 s each on 16 vCPUs (Intel Xeon).", "r²SCAN-D3 single point, 6 runs (78 to 83 atoms): 11 to 33 s each on 16 vCPUs (Intel Xeon).", "HSE06 single point, 6 runs (78 to 83 atoms): 31 to 81 s each on 16 vCPUs (Intel Xeon)."]}